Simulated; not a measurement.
{"series": "Selective deposition: Ru(acac)₂(CO)₂ [bis(acetylacetonato)dicarbonylruthenium] on a layer of each inhibitor on bare Ru(0001)", "what_changes": "the inhibitor", "about": "These values are gathered from the members' own records, and the series may have further members that aren't given here. A pair of members is compared in the methods that have both. The methods disagree on it if two put it in opposite orders, each by more than any stated margin, and it's otherwise too close to tell if one is within that margin. Signs are counted likewise. A percentage is null where the mean size is within the margin. Agreement between methods doesn't show that they're right.", "quantities": [{"quantity": "the whole precursor's adsorption energy on the full layer, in eV", "methods_and_checks": ["Plane-wave PAW DFT on slabs in the DFT code. Learned potentials proposed the structures, r²SCAN+rVV10 converged them, and any other method is a single point on those. Energies have no zero-point terms. Each member has the fastest of its searched reactions, by transition-state theory at 250 °C and 10 Pa, so the sort can change along the series. A product can fall back until its by-product leaves, or until a further step uses it up, which is assumed to take a second. An H atom that splits off an arriving molecule on a metal is assumed not to return. The layer is one packing in a small periodic cell, on an ideal slab, and a missing molecule repeats in every cell. A real layer has a range of gaps, and boundaries and dirt, and can spread aside to make room. A co-reactant can also change it, as by hydrolysing a silane's remaining ligands. So these numbers don't say whether a real film grows. No barrier in a layer has been checked against a measurement. Forty cases on layers were searched again, from another seed and with twice the effort. In r²SCAN+rVV10, 76 bound states moved by 0.06 eV on average (5% of the binding), and three were lower by 0.2 to 0.9 eV. 126 reactions' tops moved by 0.15 eV (13% of their mean distance from the gas's level): 12 were lower by 0.2 to 1.3 eV, and 14 higher by 0.2 to 1.0. So the fastest rate at 250 °C moved over a hundredfold on 17 of 75 faces. Both searches share their potentials and their rules for sites, and can miss the same path. These are calculated steps on ideal slabs, and no forecast of whether or where a film grows, even where the methods agree. A rule that we built on such steps called 22 of 50 published cases of selective deposition rightly (44%), where always saying “no selectivity” gets 25."], "members": [{"member": "AcOH [acetic acid]", "r²SCAN+rVV10": -0.55, "rev-vdW-DF2": -0.43, "optB88-vdW": -0.71}, {"member": "Hacac [acetylacetone (enol)]", "r²SCAN+rVV10": -1.19, "rev-vdW-DF2": -0.65, "optB88-vdW": -0.92}, {"member": "SiMe₃(NMe₂) [(dimethylamino)trimethylsilane]", "r²SCAN+rVV10": -1.51, "rev-vdW-DF2": -0.83, "optB88-vdW": -1.07}, {"member": "aniline", "r²SCAN+rVV10": -2.62, "rev-vdW-DF2": -1.95, "optB88-vdW": -2.05}]}, {"quantity": "the energy of the fastest reaction's top on the full layer, from the reactants, in eV"}, {"quantity": "the whole precursor's adsorption energy on the layer with one molecule missing, in eV", "methods_and_checks": ["Plane-wave PAW DFT on slabs in the DFT code. Learned potentials proposed the structures, r²SCAN+rVV10 converged them, and any other method is a single point on those. Energies have no zero-point terms. Each member has the fastest of its searched reactions, by transition-state theory at 250 °C and 10 Pa, so the sort can change along the series. A product can fall back until its by-product leaves, or until a further step uses it up, which is assumed to take a second. An H atom that splits off an arriving molecule on a metal is assumed not to return. The layer is one packing in a small periodic cell, on an ideal slab, and a missing molecule repeats in every cell. A real layer has a range of gaps, and boundaries and dirt, and can spread aside to make room. A co-reactant can also change it, as by hydrolysing a silane's remaining ligands. So these numbers don't say whether a real film grows. No barrier in a layer has been checked against a measurement. Forty cases on layers were searched again, from another seed and with twice the effort. In r²SCAN+rVV10, 76 bound states moved by 0.06 eV on average (5% of the binding), and three were lower by 0.2 to 0.9 eV. 126 reactions' tops moved by 0.15 eV (13% of their mean distance from the gas's level): 12 were lower by 0.2 to 1.3 eV, and 14 higher by 0.2 to 1.0. So the fastest rate at 250 °C moved over a hundredfold on 17 of 75 faces. Both searches share their potentials and their rules for sites, and can miss the same path. These are calculated steps on ideal slabs, and no forecast of whether or where a film grows, even where the methods agree. A rule that we built on such steps called 22 of 50 published cases of selective deposition rightly (44%), where always saying “no selectivity” gets 25."], "members": [{"member": "AcOH [acetic acid]", "r²SCAN+rVV10": -0.95, "rev-vdW-DF2": -0.75, "optB88-vdW": -1.1}, {"member": "Hacac [acetylacetone (enol)]", "r²SCAN+rVV10": -1.99, "rev-vdW-DF2": -1.3, "optB88-vdW": -1.43}, {"member": "SiMe₃(NMe₂) [(dimethylamino)trimethylsilane]", "r²SCAN+rVV10": -2.77, "rev-vdW-DF2": -2.1, "optB88-vdW": -2.31}, {"member": "aniline", "r²SCAN+rVV10": -3.15, "rev-vdW-DF2": -2.5, "optB88-vdW": -2.62}]}, {"quantity": "the energy of the fastest reaction's top on the layer with one molecule missing, from the reactants, in eV"}]}